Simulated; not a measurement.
{"formula": "Gd7LuO12", "space_group": "I2_12_12_1", "property": "magnetic ground state among collinear orders", "method": {"name": "r²SCAN", "program": "dft", "known_error": "On compounds whose moments are Gd's in our tests, it told rightly whether a magnet has a net moment or is an antiferromagnet in 74 of 88, and gave a net moment to 14 of the 68 antiferromagnets. Its competing phases and elements may have used one too. Put on one zero, their energies agreed within 0.13 meV per atom in nine of ten, but about one magnetic run in fifty ended in another state."}, "notes": ["The moments are spins alone, and a site's is that within a sphere whose radius is about 0.4 of its atom's shortest bond.", "A label such as Gd1 counts that element's sites, in the structure's order.", "The gap in r²SCAN is typically 20 to 30% too narrow, by our tests."], "caution": "Some of these results are doubtful; see the notes after them.", "values": {"magnetic_order": "ferrimagnetic", "kind_of_order_is_decided_in_this_method": true, "net_moment_μB_per_formula_unit": 7.0, "magnetisation_T": 0.26, "site_moments_μB": {"Gd1": -6.85, "Gd2": -6.85, "Gd3": 6.85, "Gd4": 6.85, "Gd5": -6.85, "Gd6": 6.85}, "list_of_orders": [{"order": "the ground state's order (spins opposed in all of the Gd5–Gd6 pairs at 3.55 Å, all of the Gd2–Gd6 pairs at 3.57 Å, none of the Gd3–Gd6 pairs at 3.58 Å and all of the Gd1–Gd6 pairs at 3.58 Å)", "energy_meV_per_magnetic_atom": -4.5}, {"order": "spins opposed in none of the Gd5–Gd6 pairs at 3.55 Å, all of the Gd2–Gd6 pairs at 3.57 Å, all of the Gd3–Gd6 pairs at 3.58 Å and all of the Gd1–Gd6 pairs at 3.58 Å", "energy_meV_per_magnetic_atom": -4.3}, {"order": "spins opposed in all of the Gd5–Gd6 pairs at 3.55 Å, all of the Gd2–Gd6 pairs at 3.57 Å, half of the Gd3–Gd6 pairs at 3.58 Å and all of the Gd1–Gd6 pairs at 3.58 Å", "energy_meV_per_magnetic_atom": -4.3}, {"order": "parallel spins", "energy_meV_per_magnetic_atom": 0}]}, "structure": {"cell": {"a": 10.739, "b": 10.742, "c": 10.755}, "sites": [["Gd", "4a", 0.0312, 0, 0.25], ["Gd", "4b", 0.25, 0.4706, 0], ["Gd", "4b", 0.25, 0.9683, 0], ["Gd", "4c", 0, 0.25, 0.0297], ["Gd", "4c", 0, 0.25, 0.5332], ["Gd", "8d", 0.2471, 0.2494, 0.7518], ["Lu", "4a", 0.5324, 0, 0.25], ["O", "8d", 0.1049, 0.3543, 0.877], ["O", "8d", 0.1107, 0.1518, 0.3794], ["O", "8d", 0.1169, 0.1055, 0.6537], ["O", "8d", 0.1215, 0.3906, 0.1502], ["O", "8d", 0.1498, 0.38, 0.6121], ["O", "8d", 0.1508, 0.1209, 0.1084]], "relaxed_in": "r²SCAN", "starting_structure": "a guess, made by putting other elements into another crystal's structure, and relaxing or resizing it with learned potentials"}, "ground_state": {"method": "r²SCAN", "program": "dft", "energy_above_hull_meV_per_atom": 4}, "notes_on_the_results": {"notes": ["By their coarse meshes of k-points, the list's energies can be several meV off.", "Spins are opposed in all of the Gd5–Gd6 pairs at 3.55 Å and in all of the Gd2–Gd6 pairs at 3.57 Å.", "This is the lowest state found from 89 collinear starts. The list's distances and energies, per Gd, are from rougher runs with fewer k-points, on the structure relaxed from parallel spins. With the full k-points, and relaxed only where that promised a gain, this state lies 4.5 meV per Gd below parallel spins. Relaxing this order promised next to no gain, so its structure is the one to which the parallel start relaxed. The list leaves out further states, from −4.2 up."]}}